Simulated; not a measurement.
{"material": "Ibam SiSe₂(110) on P2₁/c NdS₂(100)", "family": "junctions of semiconductors and insulators", "design": {"substrate": "NdS2", "film": "SiSe2", "fit": 1}, "method": "One abrupt interface between two stoichiometric slabs in vacuum, at 0 K, with the film strained to the substrate. Indices are on the axes of each space group's standard setting. Each crystal was relaxed beforehand in r²SCAN+rVV10 in VASP. The learned potential PET-MAD ranked its faces and endings, and with D3 chose the arrangement, and but for magnetic metals and some other magnets set the film's thinning and inner displacements and each slab's far face, which DFT holds as they are. r²SCAN+rVV10 in our DFT code (PAW, 480 eV, dipole correction) relaxed up to 6 Å on each side of the interface, and the same atoms of each slab alone, for up to three pairs of endings. The values are those of the pair with the highest work of separation less the cost of its two cuts, which is the potential's less what the bare slabs gain in DFT. Band edges are those of the unstrained bulk crystals in HSE06, plus any spin–orbit shift from r²SCAN in VASP, lined up by the atoms' potentials in each slab's middle, and followed to the interface along any field there.", "check_against_measurements": {"summary": "The valence offsets were compared with published measurements on 103 pairs, whatever face was measured, and the conduction offsets on 40, many of them derived from measured gaps. They were 0.91 and 0.93 eV off (root mean square). Half of the valence offsets were within 0.38 eV, but 19 missed by over 1 eV, and the worst by 3.9 eV. Sorted afterwards, those with a face that is said to be made neutral by a partly filled plane, or with a warning of a field, did no better than predicting no change, and those with a gap of over 6 eV were about 1.2 eV off. The work and the dipole are unchecked. About a fifth of the library was added after this comparison: most of its magnets, ordered alloys and semimetals, every crystal of over 24 atoms, and those with Pr, Nd or a noble gas.", "properties": {"valence offset": {"bar": "missed, with a mean error in a change of 0.92 eV, against a bar of 0.35 and 1.76 for predicting no change", "least_change_taken_as_resolved": "0.95 eV"}, "conduction offset": {"bar": "missed, with a mean error in a change of 0.70 eV, against a bar of 0.35 and 1.42 for predicting no change", "least_change_taken_as_resolved": "0.95 eV"}}}, "known_limit": "Our DFT code often warns that a k-mesh, which is shifted off Γ, lacks the crystal's symmetry. For 107 bulk crystals with that warning, the HSE06 gaps were within 0.1 eV of VASP's. Its effect on the slabs is untested.", "warnings": ["The 4f electrons of Nd are held in the core, as for a trivalent atom, by pslibrary's PAW files with an added f projector that was set by agreement with VASP.", "In real NdS₂, 4f levels can lie inside this gap, which may then be narrower, and neither code has them.", "Nothing tests how far the two crystals would react in time, or whether this interface could be grown. Other faces, endings or oxygen contents can give very different values."], "caution": "Some of these results are doubtful; see the notes after them.", "substrate": {"formula": "NdS2", "space_group": "P2_1/c", "lattice_lengths_A": [8.099, 4.035, 8.038], "face": "(100)", "cells_in_the_ending": 1, "outer_planes_before_relaxing": "S₂, Nd₂ at 0.7 Å, S₄ at 3.0 Å", "on_the_relaxed_bare_face": "each element's outermost atom lies at a depth of 0.0 Å for S and 0.8 Å for Nd", "hse06_gap_eV": 1.02, "r2scan_rvv10_gap_without_spin_orbit_coupling_eV": 0.57, "spin_orbit_coupling_included": true, "bare_ionisation_energy_eV": 6.01, "bare_electron_affinity_eV": 4.99}, "film": {"formula": "SiSe2", "space_group": "Ibam", "lattice_lengths_A": [6.008, 9.642, 5.851], "face": "(110)", "cells_in_the_ending": 1, "outer_planes_before_relaxing": "Se, Se at 1.3 Å, Si₂ at 1.7 Å, Se at 2.2 Å", "on_the_relaxed_bare_face": "each element's outermost atom lies at a depth of 0.0 Å for Se and 1.7 Å for Si", "note": "The lattice lengths are the unstrained crystal's, and the bare levels the strained film's.", "hse06_gap_eV": 2.66, "r2scan_rvv10_gap_without_spin_orbit_coupling_eV": 2.04, "spin_orbit_coupling_included": true, "bare_ionisation_energy_eV": 6.14, "bare_electron_affinity_eV": 3.49}, "fit": "4 cells of SiSe₂(110) on 4 of NdS₂(100), with [001] along [021], in 129.7 Å² and 240 atoms; the film is strained by +0.3% and −2.7% in the plane and +0.5% along its normal", "values": {"valence_offset_eV": -1.14, "conduction_offset_eV": 0.5, "work_of_separation_J_per_m2": 0.37, "shortest_distance_across_A": 3.29, "interface_dipole_eV": -1.0, "alignment": "straddling (type I), with the lower conduction edge in NdS₂ and the higher valence edge in NdS₂"}, "standard_errors": {}, "definitions": {"valence_offset_eV": "The film's valence edge less the substrate's.", "conduction_offset_eV": "The film's conduction edge less the substrate's.", "work_of_separation_J_per_m2": "The energy to part the interface into two relaxed slabs, with the film still strained.", "shortest_distance_across_A": "The shortest distance between an atom of the substrate and one of the film.", "interface_dipole_eV": "How far joining raises the film's levels against the substrate's, from where a common vacuum level puts them."}, "search": ["the learned potential PET-MAD, with D3's dispersion, relaxed 32 placings, and has a work of separation of 0.39 J/m² for this one", "NdS₂ ends, before relaxing and in one cell of its face, in S₂, Nd₂ at 0.7 Å, S₄ at 3.0 Å", "SiSe₂ ends, before relaxing and in one cell of its face, in Se, Se at 1.3 Å, Si₂ at 1.7 Å, Se at 2.2 Å", "the potential has no spin, and was given La in place of Nd"], "other_endings": [], "bonding": "shortest distance across 3.29 Å (Se–Nd, the film's atom first); contacts within 1.17 times their covalent radii and 0.7 Å of both atoms' shortest: Se–Nd 6.2 per nm² at 3.29–3.33 Å", "structure": {"cell_A": [[8.07, 8.038, 0.0], [-8.07, 8.038, 0.0], [0.0, 0.0, 57.6]], "symbols": "S S Nd Nd S S S S Nd Nd S S S S Nd Nd S S S S Nd Nd S S S S Nd Nd S S S S Nd Nd S S S S Nd Nd S S S S Nd Nd S S S S Nd Nd S S S S Nd Nd S S S S Nd Nd S S S S Nd Nd S S S S Nd Nd S S S S Nd Nd S S S S Nd Nd S S S S Nd Nd S S S S Nd Nd S S S S Nd Nd S S S S Nd Nd S S S S Nd Nd S S S S Nd Nd S S S S Nd Nd S S S S Nd Nd S S S S Nd Nd S S Se Se Si Si Se Se Se Se Si Si Se Se Se Se Si Si Se Se Se Se Si Si Se Se Se Se Si Si Se Se Se Se Si Si Se Se Se Se Si Si Se Se Se Se Si Si Se Se Se Se Si Si Se Se Se Se Si Si Se Se Se Se Si Si Se Se Se Se Si Si Se Se Se Se Si Si Se Se Se Se Si Si Se Se Se Se Si Si Se Se Se Se Si Si Se Se", "substrate_atoms": 144, "positions_from_the_learned_potential_A": [[-2.96, 9.05, 6.88], [4.98, 5.04, 6.88], [-0.83, 11.01, 7.72], [6.89, 6.99, 7.71], [-2.64, 11.2, 9.96], [4.65, 7.18, 9.96], [-1.39, 12.91, 10.0], [-0.62, 8.89, 10.0], [4.89, 5.05, 12.27], [-2.87, 9.07, 12.27], [7.02, 7.02, 13.01], [-0.96, 11.04, 13.01], [-2.98, 9.04, 15.16], [5.0, 5.02, 15.16], [-0.85, 11.01, 15.9], [6.9, 6.99, 15.9], [-2.64, 11.19, 18.11], [4.66, 7.17, 18.11], [-1.39, 12.91, 18.15], [-0.63, 8.9, 18.15], [4.89, 5.06, 20.36], [-2.87, 9.08, 20.36], [7.02, 7.03, 21.11], [-0.96, 11.05, 21.11], [-2.98, 9.04, 23.26], [5.0, 5.02, 23.26], [-0.85, 11.01, 24.0], [6.9, 6.99, 24.0], [-2.65, 11.2, 26.26], [4.65, 7.17, 26.27], [-1.4, 12.9, 26.3], [-0.62, 8.89, 26.3], [4.88, 5.05, 28.57], [-2.86, 9.07, 28.57], [7.0, 6.98, 29.37], [-0.96, 11.08, 29.37], [-7.0, 9.05, 6.88], [0.94, 5.04, 6.88], [-4.87, 11.01, 7.72], [2.85, 6.99, 7.71], [1.4, 3.16, 9.96], [0.62, 7.18, 9.96], [2.64, 4.87, 10.0], [-4.66, 8.89, 10.0], [0.85, 5.05, 12.27], [-6.9, 9.07, 12.27], [2.98, 7.02, 13.01], [-5.0, 11.04, 13.01], [-7.02, 9.04, 15.16], [0.96, 5.02, 15.16], [-4.89, 11.01, 15.9], [2.87, 6.99, 15.9], [1.39, 3.15, 18.11], [0.63, 7.17, 18.11], [2.64, 4.88, 18.15], [-4.66, 8.9, 18.15], [0.85, 5.06, 20.36], [-6.9, 9.08, 20.36], [2.98, 7.03, 21.11], [-5.0, 11.05, 21.11], [-7.02, 9.04, 23.26], [0.96, 5.02, 23.26], [-4.89, 11.01, 24.0], [2.87, 6.99, 24.0], [1.39, 3.15, 26.26], [0.62, 7.18, 26.26], [2.64, 4.86, 26.3], [-4.65, 8.89, 26.3], [0.85, 5.05, 28.56], [-6.92, 9.08, 28.57], [2.92, 7.01, 29.37], [-4.97, 10.99, 29.37], [1.08, 9.05, 6.88], [0.94, 13.07, 6.88], [3.2, 11.01, 7.72], [-5.22, 6.99, 7.71], [1.4, 11.2, 9.96], [0.62, 15.22, 9.96], [2.64, 12.91, 10.0], [3.41, 8.89, 10.0], [0.85, 13.09, 12.27], [1.17, 9.07, 12.27], [-5.09, 7.02, 13.01], [3.07, 11.04, 13.01], [1.05, 9.04, 15.16], [0.96, 13.06, 15.16], [3.18, 11.01, 15.9], [-5.2, 6.99, 15.9], [1.39, 11.19, 18.11], [0.63, 15.21, 18.11], [2.64, 12.91, 18.15], [3.41, 8.9, 18.15], [0.85, 13.09, 20.36], [1.17, 9.08, 20.36], [-5.09, 7.03, 21.11], [3.07, 11.05, 21.11], [1.05, 9.04, 23.26], [0.96, 13.06, 23.26], [3.18, 11.01, 24.0], [-5.2, 6.99, 24.0], [1.4, 11.2, 26.27], [0.62, 15.22, 26.27], [2.64, 12.91, 26.3], [3.41, 8.89, 26.31], [0.86, 13.1, 28.57], [1.16, 9.09, 28.57], [-5.11, 7.05, 29.37], [3.12, 11.02, 29.38], [5.11, 9.05, 6.88], [-3.09, 5.04, 6.88], [-0.83, 2.97, 7.72], [-1.18, 6.99, 7.71], [-2.64, 3.16, 9.96], [-3.42, 7.18, 9.96], [-1.39, 4.87, 10.0], [-0.62, 0.85, 10.0], [-3.18, 5.05, 12.27], [5.2, 9.07, 12.27], [-1.05, 7.02, 13.01], [-0.96, 3.01, 13.01], [5.09, 9.04, 15.16], [-3.07, 5.02, 15.16], [-0.85, 2.97, 15.9], [-1.17, 6.99, 15.9], [-2.64, 3.15, 18.11], [-3.41, 7.17, 18.11], [-1.39, 4.88, 18.15], [-0.63, 0.86, 18.15], [-3.18, 5.06, 20.36], [5.2, 9.08, 20.36], [-1.05, 7.03, 21.11], [-0.96, 3.01, 21.11], [5.09, 9.04, 23.26], [-3.07, 5.02, 23.26], [-0.85, 2.98, 24.0], [-1.17, 6.99, 24.0], [-2.64, 3.16, 26.26], [-3.41, 7.18, 26.26], [-1.4, 4.87, 26.3], [-0.63, 0.85, 26.3], [-3.18, 5.07, 28.57], [5.2, 9.06, 28.57], [-1.03, 7.02, 29.37], [-0.99, 3.02, 29.37], [-1.02, 13.09, 50.72], [-1.59, 9.64, 49.4], [0.22, 13.87, 48.98], [-1.8, 11.86, 48.98], [4.05, 4.04, 48.58], [-0.56, 12.63, 47.24], [4.85, 7.22, 45.63], [-3.79, 11.81, 44.36], [2.06, 3.96, 43.89], [4.08, 5.98, 43.89], [-0.15, 12.2, 43.42], [5.33, 6.74, 42.15], [-3.46, 11.47, 40.5], [0.01, 12.05, 39.23], [-2.21, 12.24, 38.76], [-0.2, 14.26, 38.76], [5.66, 6.41, 38.29], [-2.98, 11.0, 37.02], [-0.67, 11.04, 34.4], [6.74, 7.0, 34.38], [4.88, 6.87, 33.11], [2.88, 4.84, 33.1], [-2.79, 9.15, 31.93], [4.84, 4.91, 31.93], [-5.05, 9.07, 50.72], [-5.63, 5.62, 49.4], [-3.81, 9.85, 48.98], [-5.83, 7.84, 48.98], [0.01, 0.02, 48.58], [-4.59, 8.61, 47.24], [0.82, 3.2, 45.63], [0.24, 15.83, 44.36], [6.1, 7.98, 43.89], [0.04, 1.96, 43.89], [-4.19, 8.18, 43.42], [1.29, 2.72, 42.15], [0.58, 15.49, 40.5], [-4.03, 8.03, 39.23], [-6.24, 8.22, 38.76], [-4.23, 10.24, 38.76], [1.62, 2.39, 38.29], [1.05, 15.02, 37.02], [-4.71, 7.06, 34.37], [2.71, 2.97, 34.37], [0.85, 2.84, 33.1], [6.9, 8.86, 33.1], [1.22, 13.15, 31.94], [0.79, 0.87, 31.94], [1.0, 7.07, 50.72], [0.42, 3.61, 49.4], [2.24, 7.84, 48.98], [0.22, 5.83, 48.98], [-2.01, 6.05, 48.58], [1.46, 6.6, 47.24], [-1.2, 9.23, 45.63], [-1.77, 5.78, 44.36], [-3.99, 5.97, 43.89], [-1.97, 7.99, 43.89], [1.86, 6.17, 43.42], [-0.72, 8.75, 42.15], [-1.44, 5.45, 40.5], [2.02, 6.02, 39.23], [-0.19, 6.21, 38.76], [1.82, 8.23, 38.76], [-0.39, 8.42, 38.29], [-0.96, 4.97, 37.02], [3.01, 6.69, 34.38], [-0.98, 7.31, 34.36], [-2.85, 7.19, 33.09], [-4.89, 5.19, 33.11], [0.92, 4.79, 31.92], [-2.94, 5.23, 31.92], [-3.03, 3.05, 50.72], [4.46, 7.63, 49.4], [-1.8, 3.82, 48.98], [4.26, 9.85, 48.98], [2.03, 10.07, 48.58], [-2.57, 2.59, 47.24], [2.84, 13.24, 45.63], [2.26, 9.8, 44.36], [0.05, 9.99, 43.89], [2.06, 12.01, 43.89], [5.9, 10.19, 43.42], [3.31, 12.77, 42.15], [2.6, 9.46, 40.5], [6.06, 10.04, 39.23], [3.84, 10.23, 38.76], [-2.21, 4.21, 38.76], [3.64, 12.44, 38.29], [3.07, 8.99, 37.02], [-1.02, 2.69, 34.37], [3.05, 11.37, 34.4], [1.19, 11.2, 33.12], [-0.83, 9.19, 33.11], [4.93, 8.83, 31.94], [1.13, 9.23, 31.95]], "relaxed_positions_A": [[-2.96, 9.05, 6.88], [4.98, 5.04, 6.88], [-0.83, 11.01, 7.72], [6.89, 6.99, 7.71], [-2.64, 11.2, 9.96], [4.65, 7.18, 9.96], [-1.39, 12.91, 10.0], [-0.62, 8.89, 10.0], [4.89, 5.05, 12.27], [-2.87, 9.07, 12.27], [7.02, 7.02, 13.01], [-0.96, 11.04, 13.01], [-2.98, 9.04, 15.16], [5.0, 5.02, 15.16], [-0.85, 11.01, 15.9], [6.9, 6.99, 15.9], [-2.64, 11.19, 18.11], [4.66, 7.17, 18.11], [-1.39, 12.91, 18.15], [-0.63, 8.9, 18.15], [4.89, 5.06, 20.36], [-2.87, 9.08, 20.36], [7.02, 7.03, 21.11], [-0.96, 11.05, 21.11], [-2.98, 9.04, 23.26], [5.0, 5.02, 23.26], [-0.85, 11.01, 24.0], [6.9, 6.99, 24.0], [-2.65, 11.18, 26.21], [4.67, 7.16, 26.22], [-1.4, 12.92, 26.26], [-0.62, 8.9, 26.26], [4.85, 5.06, 28.46], [-2.83, 9.09, 28.46], [7.0, 6.98, 29.3], [-0.97, 11.08, 29.29], [-7.0, 9.05, 6.88], [0.94, 5.04, 6.88], [-4.87, 11.01, 7.72], [2.85, 6.99, 7.71], [1.4, 3.16, 9.96], [0.62, 7.18, 9.96], [2.64, 4.87, 10.0], [-4.66, 8.89, 10.0], [0.85, 5.05, 12.27], [-6.9, 9.07, 12.27], [2.98, 7.02, 13.01], [-5.0, 11.04, 13.01], [-7.02, 9.04, 15.16], [0.96, 5.02, 15.16], [-4.89, 11.01, 15.9], [2.87, 6.99, 15.9], [1.39, 3.15, 18.11], [0.63, 7.17, 18.11], [2.64, 4.88, 18.15], [-4.66, 8.9, 18.15], [0.85, 5.06, 20.36], [-6.9, 9.08, 20.36], [2.98, 7.03, 21.11], [-5.0, 11.05, 21.11], [-7.02, 9.04, 23.26], [0.96, 5.02, 23.26], [-4.89, 11.01, 24.0], [2.87, 6.99, 24.0], [1.38, 3.14, 26.22], [0.64, 7.17, 26.21], [2.64, 4.88, 26.27], [-4.66, 8.9, 26.26], [0.82, 5.07, 28.46], [-6.88, 9.1, 28.46], [2.92, 7.01, 29.3], [-4.96, 10.99, 29.3], [1.08, 9.05, 6.88], [0.94, 13.07, 6.88], [3.2, 11.01, 7.72], [-5.22, 6.99, 7.71], [1.4, 11.2, 9.96], [0.62, 15.22, 9.96], [2.64, 12.91, 10.0], [3.41, 8.89, 10.0], [0.85, 13.09, 12.27], [1.17, 9.07, 12.27], [-5.09, 7.02, 13.01], [3.07, 11.04, 13.01], [1.05, 9.04, 15.16], [0.96, 13.06, 15.16], [3.18, 11.01, 15.9], [-5.2, 6.99, 15.9], [1.39, 11.19, 18.11], [0.63, 15.21, 18.11], [2.64, 12.91, 18.15], [3.41, 8.9, 18.15], [0.85, 13.09, 20.36], [1.17, 9.08, 20.36], [-5.09, 7.03, 21.11], [3.07, 11.05, 21.11], [1.05, 9.04, 23.26], [0.96, 13.06, 23.26], [3.18, 11.01, 24.0], [-5.2, 6.99, 24.0], [1.39, 11.19, 26.23], [0.63, 15.2, 26.22], [2.65, 12.92, 26.27], [3.41, 8.9, 26.27], [0.83, 13.11, 28.46], [1.19, 9.1, 28.46], [-5.11, 7.06, 29.29], [3.14, 11.02, 29.3], [5.11, 9.05, 6.88], [-3.09, 5.04, 6.88], [-0.83, 2.97, 7.72], [-1.18, 6.99, 7.71], [-2.64, 3.16, 9.96], [-3.42, 7.18, 9.96], [-1.39, 4.87, 10.0], [-0.62, 0.85, 10.0], [-3.18, 5.05, 12.27], [5.2, 9.07, 12.27], [-1.05, 7.02, 13.01], [-0.96, 3.01, 13.01], [5.09, 9.04, 15.16], [-3.07, 5.02, 15.16], [-0.85, 2.97, 15.9], [-1.17, 6.99, 15.9], [-2.64, 3.15, 18.11], [-3.41, 7.17, 18.11], [-1.39, 4.88, 18.15], [-0.63, 0.86, 18.15], [-3.18, 5.06, 20.36], [5.2, 9.08, 20.36], [-1.05, 7.03, 21.11], [-0.96, 3.01, 21.11], [5.09, 9.04, 23.26], [-3.07, 5.02, 23.26], [-0.85, 2.98, 24.0], [-1.17, 6.99, 24.0], [-2.65, 3.14, 26.21], [-3.4, 7.17, 26.22], [-1.4, 4.88, 26.26], [-0.63, 0.86, 26.27], [-3.21, 5.08, 28.46], [5.23, 9.08, 28.46], [-1.03, 7.02, 29.29], [-0.99, 3.02, 29.29], [-1.02, 13.09, 50.6], [-1.59, 9.63, 49.29], [0.22, 13.86, 48.86], [-1.8, 11.85, 48.86], [4.05, 4.03, 48.46], [-0.56, 12.63, 47.12], [4.85, 7.21, 45.51], [-3.79, 11.8, 44.24], [2.06, 3.96, 43.77], [4.08, 5.98, 43.77], [-0.15, 12.2, 43.3], [5.33, 6.74, 42.03], [-3.46, 11.47, 40.39], [0.01, 12.04, 39.11], [-2.21, 12.23, 38.64], [-0.2, 14.25, 38.64], [5.66, 6.41, 38.17], [-2.98, 10.99, 36.9], [-0.68, 11.02, 34.22], [6.75, 7.03, 34.21], [4.9, 6.88, 32.92], [2.89, 4.85, 32.91], [-2.82, 9.15, 31.76], [4.87, 4.91, 31.75], [-5.05, 9.07, 50.6], [-5.63, 5.61, 49.29], [-3.81, 9.84, 48.86], [-5.83, 7.84, 48.86], [0.01, 0.01, 48.46], [-4.59, 8.61, 47.12], [0.82, 3.19, 45.51], [0.24, 15.82, 44.24], [6.1, 7.98, 43.77], [0.04, 1.96, 43.77], [-4.19, 8.18, 43.3], [1.29, 2.72, 42.03], [0.58, 15.49, 40.39], [-4.03, 8.02, 39.11], [-6.24, 8.21, 38.64], [-4.23, 10.23, 38.64], [1.62, 2.39, 38.17], [1.05, 15.01, 36.9], [-4.72, 7.03, 34.19], [2.72, 3.0, 34.2], [0.86, 2.85, 32.92], [6.91, 8.88, 32.91], [1.2, 13.14, 31.76], [0.82, 0.88, 31.76], [1.0, 7.06, 50.6], [0.42, 3.6, 49.29], [2.24, 7.84, 48.86], [0.22, 5.83, 48.86], [-2.01, 6.04, 48.46], [1.46, 6.6, 47.12], [-1.2, 9.22, 45.51], [-1.77, 5.78, 44.24], [-3.99, 5.97, 43.77], [-1.97, 7.99, 43.77], [1.86, 6.17, 43.3], [-0.72, 8.75, 42.03], [-1.44, 5.44, 40.39], [2.02, 6.01, 39.11], [-0.19, 6.2, 38.64], [1.82, 8.22, 38.64], [-0.39, 8.41, 38.17], [-0.96, 4.97, 36.9], [3.04, 6.7, 34.2], [-1.01, 7.31, 34.19], [-2.87, 7.17, 32.9], [-4.9, 5.17, 32.91], [0.93, 4.81, 31.75], [-2.94, 5.2, 31.74], [-3.03, 3.04, 50.6], [4.46, 7.62, 49.29], [-1.8, 3.82, 48.86], [4.26, 9.85, 48.86], [2.03, 10.06, 48.46], [-2.57, 2.58, 47.12], [2.84, 13.24, 45.51], [2.26, 9.8, 44.24], [0.05, 9.98, 43.77], [2.06, 12.0, 43.77], [5.9, 10.19, 43.3], [3.31, 12.77, 42.03], [2.6, 9.46, 40.39], [6.06, 10.03, 39.11], [3.84, 10.22, 38.64], [-2.21, 4.21, 38.64], [3.64, 12.43, 38.17], [3.07, 8.99, 36.9], [-1.0, 2.69, 34.2], [3.02, 11.37, 34.22], [1.17, 11.18, 32.93], [-0.85, 9.17, 32.92], [4.94, 8.85, 31.76], [1.12, 9.21, 31.77]], "largest_force_eV_per_A": 0.034}, "notes_on_the_results": {"warnings": ["The joined cell has rearranged, moving an atom of Se in SiSe₂ by 2.1 Å, and another search could end elsewhere."]}, "run_times": ["structure search with the learned potential PET-MAD and D3 (240 atoms): 838 s on 16 vCPUs (AMD EPYC).", "r²SCAN+rVV10 potentials and edges of a bulk crystal in our DFT code, 2 runs (6 to 12 atoms): 6 to 9 s each on 16 vCPUs (AMD EPYC).", "HSE06 band edges of a bulk crystal in our DFT code (12 atoms): 29 s on 16 vCPUs (AMD EPYC).", "HSE06 band edges of a bulk crystal in our DFT code (6 atoms): 11 s on 16 vCPUs (AMD EPYC).", "r²SCAN+rVV10 relaxation of a slab in our DFT code, 3 runs (96 to 240 atoms): 201 to 1,376 s each on 16 vCPUs (Intel Xeon).", "r²SCAN+rVV10 single point of a slab in our DFT code, 3 runs (96 to 240 atoms): 65 to 289 s each on 16 vCPUs (AMD EPYC, Intel Xeon)."]}